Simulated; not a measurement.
{"formula": "CaMo2O5(SeO3)2", "space_group": "P-1", "property": "Bader charges", "method": {"name": "r²SCAN+rVV10, with Bader's analysis of the density", "program": "our DFT code", "known_error": "In our tests on over 100 crystals, our DFT code's and VASP's mean charges of an element differed by 0.01 e in the median, and by about 0.3 e at most, in perchlorates, where our DFT code's match a calculation with all the electrons."}, "notes": ["Sites are numbered by element in the order of the structure's list, and are given only where an element's atoms differ by 0.05 e or more.", "A Bader charge is not an oxidation state: in a salt it's usually smaller, and in an alloy it also counts how the atoms share the space.", "Our own script averages the atoms' charges, and gives any maximum of the density on a bond between two like atoms of a non-metal or metalloid to those atoms.", "The remaining notes are on the crystal's structure and ground state.", "The gap in r²SCAN+rVV10 is typically 20 to 30% too narrow, by our tests."], "structure": {"cell": {"a": 7.937, "b": 7.759, "c": 8.572, "alpha": 66.21, "beta": 84.49, "gamma": 67.46}, "sites": [["Ca", "2i", 0.2282, 0.066, 0.4782], ["Mo", "2i", 0.03, 0.7799, 0.942], ["Mo", "2i", 0.3732, 0.2267, 0.7957], ["Se", "2i", 0.2248, 0.7348, 0.3265], ["Se", "2i", 0.4519, 0.7434, 0.847], ["O", "2i", 0.0485, 0.2547, 0.218], ["O", "2i", 0.0942, 0.8267, 0.4592], ["O", "2i", 0.0985, 0.894, 0.1304], ["O", "2i", 0.1697, 0.2328, 0.9233], ["O", "2i", 0.1985, 0.5547, 0.0613], ["O", "2i", 0.2175, 0.8784, 0.7916], ["O", "2i", 0.2684, 0.2691, 0.6098], ["O", "2i", 0.3721, 0.8607, 0.2994], ["O", "2i", 0.3919, 0.45, 0.7667], ["O", "2i", 0.4772, 0.9003, 0.9352], ["O", "2i", 0.4815, 0.1656, 0.3484]], "relaxed_in": "r²SCAN+rVV10", "starting_structure": "a guess, made by putting other elements into another crystal's structure, and relaxing or resizing it with learned potentials"}, "values": {"mean_charges_e": {"Ca": 1.68, "Mo": 2.8, "Se": 2.12, "O": -1.05}, "charges_of_unlike_sites_e": {"O1": -0.9, "O2": -1.16, "O3": -1.15, "O4": -1.04, "O5": -0.86, "O6": -1.15, "O7": -0.92, "O8": -1.15, "O9": -0.87, "O10": -1.15, "O11": -1.17}, "mean_basin_volumes_Å3": {"Ca": 11.9, "Mo": 9.2, "Se": 14.9, "O": 14.5}}, "ground_state": {"method": "r²SCAN+rVV10", "program": "our DFT code", "energy_above_hull_meV_per_atom": 2, "magnetic_order": "none"}, "run_times": {"this_property": ["Our DFT code, r²SCAN+rVV10 single point with Bader charges (32 atoms, 100 k-points): 41 s on 16 vCPUs (AMD EPYC)."]}}